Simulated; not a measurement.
{"material": "P-3m1 BaMg₂Sb₂(0001) on P-1 In₄Sn₃O₁₂(001)", "family": "junctions of semiconductors and insulators", "design": {"substrate": "In4Sn3O12", "film": "BaMg2Sb2", "fit": 1}, "method": "One abrupt interface between two stoichiometric slabs in vacuum, at 0 K, with the film strained to the substrate. Indices are on the axes of each space group's standard setting. Each crystal was relaxed beforehand in r²SCAN+rVV10 in VASP. The learned potential PET-MAD ranked its faces and endings, and with D3 chose the arrangement, and but for magnetic metals and some other magnets set the film's thinning and inner displacements and each slab's far face, which DFT holds as they are. r²SCAN+rVV10 in our DFT code (PAW, 480 eV, dipole correction) relaxed up to 6 Å on each side of the interface, and the same atoms of each slab alone, for up to three pairs of endings. The values are those of the pair with the highest work of separation less the cost of its two cuts, which is the potential's less what the bare slabs gain in DFT. Band edges are those of the unstrained bulk crystals in HSE06, plus any spin–orbit shift from r²SCAN in VASP, lined up by the atoms' potentials in each slab's middle, and followed to the interface along any field there.", "check_against_measurements": {"summary": "The valence offsets were compared with published measurements on 103 pairs, whatever face was measured, and the conduction offsets on 40, many of them derived from measured gaps. They were 0.91 and 0.93 eV off (root mean square). Half of the valence offsets were within 0.38 eV, but 19 missed by over 1 eV, and the worst by 3.9 eV. Sorted afterwards, those with a face that is said to be made neutral by a partly filled plane, or with a warning of a field, did no better than predicting no change, and those with a gap of over 6 eV were about 1.2 eV off. The work and the dipole are unchecked. About a fifth of the library was added after this comparison: most of its magnets, ordered alloys and semimetals, every crystal of over 24 atoms, and those with Pr, Nd or a noble gas.", "properties": {"valence offset": {"bar": "missed, with a mean error in a change of 0.92 eV, against a bar of 0.35 and 1.76 for predicting no change", "least_change_taken_as_resolved": "0.95 eV"}, "conduction offset": {"bar": "missed, with a mean error in a change of 0.70 eV, against a bar of 0.35 and 1.42 for predicting no change", "least_change_taken_as_resolved": "0.95 eV"}}}, "warnings": ["Only those faces of In₄Sn₃O₁₂ that have small cells were tried, so it may have one of lower energy.", "In₄Sn₃O₁₂ is an ordered cell, which stands for a crystal whose mixed atoms are usually disordered.", "Nothing tests how far the two crystals would react in time, or whether this interface could be grown. Other faces, endings or oxygen contents can give very different values."], "caution": "Some of these results are doubtful; see the notes after them.", "substrate": {"formula": "In4Sn3O12", "space_group": "P-1", "lattice_lengths_A": [6.178, 6.266, 12.492], "face": "(001)", "cells_in_the_ending": 1, "outer_planes_before_relaxing": "InO₂, SnO at 0.7 Å, O at 1.5 Å, InO at 1.9 Å", "on_the_relaxed_bare_face": "each element's outermost atom lies at a depth of 0.0 Å for O, 0.4 Å for In and 1.2 Å for Sn", "hse06_gap_eV": 2.78, "r2scan_rvv10_gap_without_spin_orbit_coupling_eV": 1.78, "spin_orbit_coupling_included": true, "bare_ionisation_energy_eV": 8.27, "bare_electron_affinity_eV": 5.49}, "film": {"formula": "BaMg2Sb2", "space_group": "P-3m1", "lattice_lengths_A": [4.776, 4.776, 8.149], "face": "(0001)", "cells_in_the_ending": 1, "outer_planes_before_relaxing": "Mg, Sb at 0.9 Å", "on_the_relaxed_bare_face": "each element's outermost atom lies at a depth of 0.0 Å for Mg, 0.6 Å for Sb and 2.9 Å for Ba", "note": "The lattice lengths are the unstrained crystal's, and the bare levels the strained film's.", "hse06_gap_eV": 1.17, "r2scan_rvv10_gap_without_spin_orbit_coupling_eV": 1.16, "spin_orbit_coupling_included": true, "bare_ionisation_energy_eV": 4.02, "bare_electron_affinity_eV": 2.85}, "fit": "4 cells of BaMg₂Sb₂(0001) on 2 of In₄Sn₃O₁₂(001), with [1-100] along [110], in 76.4 Å² and 212 atoms; the film is strained by −0.5% and −2.8% in the plane and +1.2% along its normal", "values": {"valence_offset_eV": 2.58, "conduction_offset_eV": 0.97, "work_of_separation_J_per_m2": 2.13, "shortest_distance_across_A": 1.91, "interface_dipole_eV": -1.67, "alignment": "staggered (type II), with the lower conduction edge in In₄Sn₃O₁₂ and the higher valence edge in BaMg₂Sb₂"}, "standard_errors": {"work_of_separation_J_per_m2": 0.1, "valence_offset_eV": 0.22, "conduction_offset_eV": 0.22, "interface_dipole_eV": 0.2, "shortest_distance_across_A": 0.01}, "definitions": {"valence_offset_eV": "The film's valence edge less the substrate's.", "conduction_offset_eV": "The film's conduction edge less the substrate's.", "work_of_separation_J_per_m2": "The energy to part the interface into two relaxed slabs, with the film still strained.", "shortest_distance_across_A": "The shortest distance between an atom of the substrate and one of the film.", "interface_dipole_eV": "How far joining raises the film's levels against the substrate's, from where a common vacuum level puts them.", "standard_errors": "Rough allowances for tied endings, a field in a slab, charge in r²SCAN's bands or a semimetal's gap on the k-mesh. They aren't statistical, and leave out the method's own error."}, "search": ["the learned potential PET-MAD, with D3's dispersion, relaxed 48 placings of 3 pairs of endings, and has a work of separation of 2.25 J/m² for this one", "In₄Sn₃O₁₂ ends, before relaxing and in one cell of its face, in InO₂, SnO at 0.7 Å, O at 1.5 Å, InO at 1.9 Å", "BaMg₂Sb₂ ends, before relaxing and in one cell of its face, in Mg, Sb at 0.9 Å"], "other_endings": ["in the same DFT with In₄Sn₃O₁₂ ending in SnO₂, InO at 0.6 Å, O at 1.4 Å, InO at 1.9 Å, which ranks 0.08 J/m² behind: valence offset +2.41 eV, conduction offset +0.80 eV, dipole −1.74 eV and work of separation 1.92 J/m², with a bare ionisation energy of 8.17 eV for In₄Sn₃O₁₂ and Mg–O nearest across (its joined cell's furthest atom, of Mg, moved 3.22 Å; less sure, for a field in a slab and a rearranged joined cell)", "in the same DFT with In₄Sn₃O₁₂ ending in InO, O at 0.5 Å, SnO at 1.3 Å, InO₂ at 1.9 Å (the cut goes through a plane of InO₂, and leaves it partly filled, with InO), which ranks 0.39 J/m² behind: valence offset +2.97 eV, conduction offset +1.36 eV, dipole −1.52 eV and work of separation 1.73 J/m², with a bare ionisation energy of 8.51 eV for In₄Sn₃O₁₂ and Mg–O nearest across (its joined cell's furthest atom, of Mg, moved 2.48 Å; less sure, for a field in a slab, charge in r²SCAN's own bands and a rearranged joined cell)", "another pair of endings ties with the first, in this ranking or in the potential's alone, so its values could have come first"], "bonding": "shortest distance across 1.91 Å (Mg–O, the film's atom first); contacts within 1.17 times their covalent radii and 0.7 Å of both atoms' shortest: Mg–O 11.8 per nm² at 1.91–2.05 Å, Sb–Sn 2.6 per nm² at 2.84–2.87 Å, Sb–In 3.9 per nm² at 2.85–3.04 Å", "structure": {"cell_A": [[5.167, 6.184, 0.0], [-7.189, 6.184, 0.0], [0.0, 0.0, 60.48]], "symbols": "O O In Sn O O In O O Sn O O In O In O Sn O O O O Sn O In O In O O Sn O O In O O Sn In O O O O In Sn O O In O O Sn O O In O In O Sn O O O O Sn O In O In O O Sn O O In O O Sn In O O O O In Sn O O In O O Sn O O In O In O Sn O O O O Sn O In O In O O Sn O O In O O Sn In O O O O In Sn O O In O O Sn O O In O In O Sn O O O O Sn O In O In O O Sn O O In O O Sn In O O Mg Sb Ba Sb Mg Mg Sb Ba Sb Mg Mg Sb Ba Sb Mg Mg Sb Ba Sb Mg Mg Sb Ba Sb Mg Mg Sb Ba Sb Mg Mg Sb Ba Sb Mg Mg Sb Ba Sb Mg Mg Sb Ba Sb Mg Mg Sb Ba Sb Mg Mg Sb Ba Sb Mg Mg Sb Ba Sb Mg", "substrate_atoms": 152, "positions_from_the_learned_potential_A": [[-2.74, 11.33, 6.59], [-5.38, 6.7, 6.84], [2.72, 6.0, 6.97], [1.92, 2.3, 7.76], [-3.28, 8.29, 7.39], [1.47, 4.24, 7.91], [-0.52, 5.46, 8.2], [0.37, 1.51, 8.78], [3.3, 6.16, 9.06], [-2.54, 8.14, 9.3], [-2.2, 10.11, 9.65], [-4.52, 8.65, 9.76], [2.34, 4.61, 10.06], [0.51, 5.73, 10.27], [-5.87, 7.65, 11.12], [-1.85, 7.93, 11.23], [-0.62, 4.43, 11.6], [3.56, 5.1, 11.72], [1.22, 3.58, 11.76], [-4.33, 7.72, 12.71], [-6.66, 6.21, 12.76], [-2.49, 6.87, 12.86], [-2.26, 9.63, 13.31], [2.75, 3.62, 13.37], [2.53, 5.56, 14.14], [-5.51, 6.76, 14.45], [1.41, 2.71, 14.72], [-1.88, 7.4, 14.79], [-0.5, 3.19, 15.23], [-0.28, 5.2, 15.61], [-3.45, 9.75, 15.85], [3.54, 5.77, 16.04], [-4.48, 7.01, 16.36], [0.32, 2.93, 17.11], [-4.79, 8.86, 17.17], [0.42, 5.59, 17.65], [2.31, 4.69, 17.83], [-1.66, 6.21, 17.83], [-5.54, 7.51, 18.72], [-3.33, 9.03, 18.73], [-1.44, 8.13, 18.9], [3.76, 4.86, 19.39], [-0.33, 4.61, 19.44], [-2.72, 6.71, 20.19], [-4.57, 7.95, 20.51], [2.43, 3.97, 20.7], [0.27, 2.34, 20.95], [0.49, 4.35, 21.33], [-5.32, 6.32, 21.77], [-2.43, 11.01, 21.83], [-1.69, 6.97, 22.1], [-3.55, 8.16, 22.41], [-3.77, 10.1, 23.18], [1.24, 4.09, 23.25], [-4.7, 6.85, 23.69], [0.48, 1.33, 23.79], [3.3, 6.0, 23.84], [-2.28, 10.14, 24.86], [-4.57, 8.61, 24.84], [0.63, 3.11, 24.92], [0.86, 5.91, 25.41], [4.83, 6.08, 25.34], [-1.56, 7.97, 26.26], [-3.45, 9.13, 26.53], [3.71, 5.29, 27.0], [1.38, 3.7, 26.82], [1.65, 5.68, 27.28], [-4.56, 7.57, 27.66], [-0.27, 5.96, 27.93], [0.51, 2.19, 28.14], [-2.64, 9.34, 28.5], [2.34, 5.36, 29.2], [-2.81, 11.31, 29.06], [-3.66, 7.81, 29.68], [-1.55, 7.24, 29.81], [1.54, 2.64, 29.89], [-1.73, 5.15, 6.59], [0.8, 6.7, 6.84], [-3.46, 6.0, 6.97], [0.91, 8.49, 7.76], [-2.27, 2.1, 7.39], [-4.71, 4.24, 7.91], [-1.53, 11.65, 8.2], [-0.64, 7.69, 8.78], [-2.88, 6.16, 9.06], [-1.52, 1.96, 9.3], [-1.19, 3.92, 9.65], [1.66, 8.65, 9.76], [-3.84, 4.61, 10.06], [-5.67, 5.73, 10.27], [0.3, 7.65, 11.12], [-0.84, 1.75, 11.23], [-1.63, 10.61, 11.6], [-2.62, 5.1, 11.72], [0.21, 9.77, 11.76], [1.85, 7.72, 12.71], [-0.49, 6.21, 12.76], [3.68, 6.87, 12.86], [-1.25, 3.45, 13.31], [-3.43, 3.62, 13.37], [-3.65, 5.56, 14.14], [0.67, 6.76, 14.45], [0.4, 8.9, 14.72], [-0.87, 1.21, 14.79], [-1.51, 9.38, 15.23], [-1.29, 11.39, 15.61], [-2.44, 3.56, 15.85], [-2.63, 5.77, 16.04], [1.7, 7.01, 16.36], [-0.7, 9.11, 17.11], [1.39, 8.86, 17.17], [-5.76, 5.59, 17.65], [-3.87, 4.69, 17.83], [4.52, 6.21, 17.83], [0.64, 7.51, 18.72], [-2.32, 2.85, 18.73], [-0.43, 1.95, 18.9], [-2.41, 4.86, 19.39], [-1.34, 10.79, 19.44], [3.46, 6.71, 20.19], [1.61, 7.95, 20.51], [-3.75, 3.97, 20.7], [-0.74, 8.52, 20.95], [-0.52, 10.53, 21.33], [0.86, 6.32, 21.77], [-1.42, 4.83, 21.83], [-0.68, 0.78, 22.1], [2.63, 8.16, 22.41], [-2.76, 3.92, 23.18], [0.23, 10.27, 23.25], [1.47, 6.85, 23.69], [-0.53, 7.51, 23.79], [-2.87, 6.0, 23.84], [-1.2, 3.94, 24.84], [1.61, 8.62, 24.85], [-0.42, 9.29, 24.92], [-5.4, 5.88, 25.43], [-1.33, 6.05, 25.4], [-0.46, 1.8, 26.31], [-2.4, 3.02, 26.54], [-2.69, 5.13, 26.69], [0.21, 9.81, 26.83], [-4.53, 5.58, 27.27], [1.8, 7.67, 27.75], [-6.03, 5.5, 28.7], [-0.47, 8.23, 28.12], [-1.45, 3.32, 28.53], [-3.48, 5.56, 29.19], [-1.5, 5.21, 29.35], [2.48, 8.05, 29.81], [-0.72, 0.95, 29.59], [0.55, 9.13, 29.83], [0.17, 8.9, 53.89], [-2.49, 9.44, 53.32], [-5.94, 5.32, 50.99], [0.17, 8.94, 48.78], [-2.49, 9.47, 47.88], [0.16, 8.92, 45.87], [-2.49, 9.45, 44.97], [-5.94, 5.33, 42.75], [0.17, 8.94, 40.53], [-2.49, 9.47, 39.63], [0.16, 8.92, 37.62], [-2.49, 9.45, 36.73], [-5.96, 5.34, 34.65], [1.39, 6.72, 32.28], [-0.62, 8.27, 31.15], [3.76, 5.81, 53.89], [1.1, 6.35, 53.32], [-2.34, 2.22, 50.99], [3.76, 5.85, 48.78], [1.1, 6.38, 47.88], [3.76, 5.83, 45.87], [1.1, 6.36, 44.97], [-2.34, 2.24, 42.75], [3.76, 5.85, 40.53], [1.1, 6.38, 39.63], [3.76, 5.83, 37.62], [1.1, 6.36, 36.73], [-2.31, 2.32, 34.67], [-2.44, 10.36, 31.88], [1.68, 4.38, 30.69], [-0.62, 4.26, 53.89], [-3.28, 4.8, 53.32], [-1.56, 6.86, 50.99], [-0.62, 4.3, 48.78], [-3.28, 4.83, 47.88], [-0.62, 4.28, 45.87], [-3.28, 4.81, 44.97], [-1.56, 6.88, 42.75], [-0.62, 4.3, 40.53], [-3.28, 4.83, 39.63], [-0.62, 4.28, 37.62], [-3.28, 4.81, 36.73], [-1.57, 6.85, 34.4], [-1.06, 4.04, 31.95], [-4.95, 4.82, 30.25], [-4.21, 7.35, 53.89], [0.31, 1.71, 53.32], [2.04, 3.77, 50.99], [-4.21, 7.39, 48.78], [0.32, 1.74, 47.88], [-4.22, 7.37, 45.87], [0.31, 1.72, 44.97], [2.04, 3.78, 42.75], [-4.21, 7.39, 40.53], [0.32, 1.74, 39.63], [-4.22, 7.37, 37.62], [0.31, 1.72, 36.73], [2.09, 3.84, 34.34], [-4.39, 7.03, 32.33], [0.37, 1.59, 31.11]], "relaxed_positions_A": [[-2.74, 11.33, 6.59], [-5.38, 6.7, 6.84], [2.72, 6.0, 6.97], [1.92, 2.3, 7.76], [-3.28, 8.29, 7.39], [1.47, 4.24, 7.91], [-0.52, 5.46, 8.2], [0.37, 1.51, 8.78], [3.3, 6.16, 9.06], [-2.54, 8.14, 9.3], [-2.2, 10.11, 9.65], [-4.52, 8.65, 9.76], [2.34, 4.61, 10.06], [0.51, 5.73, 10.27], [-5.87, 7.65, 11.12], [-1.85, 7.93, 11.23], [-0.62, 4.43, 11.6], [3.56, 5.1, 11.72], [1.22, 3.58, 11.76], [-4.33, 7.72, 12.71], [-6.66, 6.21, 12.76], [-2.49, 6.87, 12.86], [-2.26, 9.63, 13.31], [2.75, 3.62, 13.37], [2.53, 5.56, 14.14], [-5.51, 6.76, 14.45], [1.41, 2.71, 14.72], [-1.88, 7.4, 14.79], [-0.5, 3.19, 15.23], [-0.28, 5.2, 15.61], [-3.45, 9.75, 15.85], [3.54, 5.77, 16.04], [-4.48, 7.01, 16.36], [0.32, 2.93, 17.11], [-4.79, 8.86, 17.17], [0.42, 5.59, 17.65], [2.31, 4.69, 17.83], [-1.66, 6.21, 17.83], [-5.54, 7.51, 18.72], [-3.33, 9.03, 18.73], [-1.44, 8.13, 18.9], [3.76, 4.86, 19.39], [-0.33, 4.61, 19.44], [-2.72, 6.71, 20.19], [-4.57, 7.95, 20.51], [2.43, 3.97, 20.7], [0.27, 2.34, 20.95], [0.49, 4.35, 21.33], [-5.32, 6.32, 21.77], [-2.43, 11.01, 21.83], [-1.69, 6.97, 22.1], [-3.55, 8.16, 22.41], [-3.77, 10.1, 23.18], [1.24, 4.09, 23.25], [-4.7, 6.85, 23.69], [0.48, 1.33, 23.79], [3.3, 6.0, 23.84], [-2.28, 10.14, 24.82], [-4.58, 8.61, 24.81], [0.62, 3.11, 24.94], [0.88, 5.9, 25.39], [4.83, 6.07, 25.36], [-1.59, 7.98, 26.23], [-3.47, 9.13, 26.54], [3.68, 5.28, 26.95], [1.36, 3.7, 26.8], [1.62, 5.69, 27.3], [-4.57, 7.58, 27.62], [-0.35, 5.95, 27.8], [0.47, 2.19, 28.16], [-2.64, 9.34, 28.49], [2.27, 5.19, 29.14], [-2.86, 11.31, 29.06], [-3.68, 7.79, 29.68], [-1.55, 7.24, 29.76], [1.52, 2.52, 29.94], [-1.73, 5.15, 6.59], [0.8, 6.7, 6.84], [-3.46, 6.0, 6.97], [0.91, 8.49, 7.76], [-2.27, 2.1, 7.39], [-4.71, 4.24, 7.91], [-1.53, 11.65, 8.2], [-0.64, 7.69, 8.78], [-2.88, 6.16, 9.06], [-1.52, 1.96, 9.3], [-1.19, 3.92, 9.65], [1.66, 8.65, 9.76], [-3.84, 4.61, 10.06], [-5.67, 5.73, 10.27], [0.3, 7.65, 11.12], [-0.84, 1.75, 11.23], [-1.63, 10.61, 11.6], [-2.62, 5.1, 11.72], [0.21, 9.77, 11.76], [1.85, 7.72, 12.71], [-0.49, 6.21, 12.76], [3.68, 6.87, 12.86], [-1.25, 3.45, 13.31], [-3.43, 3.62, 13.37], [-3.65, 5.56, 14.14], [0.67, 6.76, 14.45], [0.4, 8.9, 14.72], [-0.87, 1.21, 14.79], [-1.51, 9.38, 15.23], [-1.29, 11.39, 15.61], [-2.44, 3.56, 15.85], [-2.63, 5.77, 16.04], [1.7, 7.01, 16.36], [-0.7, 9.11, 17.11], [1.39, 8.86, 17.17], [-5.76, 5.59, 17.65], [-3.87, 4.69, 17.83], [4.52, 6.21, 17.83], [0.64, 7.51, 18.72], [-2.32, 2.85, 18.73], [-0.43, 1.95, 18.9], [-2.41, 4.86, 19.39], [-1.34, 10.79, 19.44], [3.46, 6.71, 20.19], [1.61, 7.95, 20.51], [-3.75, 3.97, 20.7], [-0.74, 8.52, 20.95], [-0.52, 10.53, 21.33], [0.86, 6.32, 21.77], [-1.42, 4.83, 21.83], [-0.68, 0.78, 22.1], [2.63, 8.16, 22.41], [-2.76, 3.92, 23.18], [0.23, 10.27, 23.25], [1.47, 6.85, 23.69], [-0.53, 7.51, 23.79], [-2.87, 6.0, 23.84], [-1.19, 3.94, 24.79], [1.61, 8.62, 24.84], [-0.43, 9.28, 24.93], [-5.41, 5.88, 25.4], [-1.32, 6.03, 25.47], [-0.47, 1.79, 26.28], [-2.42, 2.98, 26.57], [-2.78, 5.08, 26.56], [0.15, 9.81, 26.82], [-4.56, 5.58, 27.27], [1.76, 7.67, 27.8], [-6.06, 5.52, 28.67], [-0.48, 8.24, 28.14], [-1.43, 3.35, 28.44], [-3.47, 5.52, 29.11], [-1.49, 5.2, 29.34], [2.46, 8.14, 30.01], [-0.8, 0.95, 29.49], [0.47, 9.14, 29.86], [0.33, 8.59, 53.81], [-2.33, 9.13, 53.24], [-5.78, 5.01, 50.91], [0.33, 8.63, 48.7], [-2.33, 9.16, 47.8], [0.33, 8.61, 45.79], [-2.33, 9.14, 44.89], [-5.77, 5.02, 42.67], [0.33, 8.63, 40.45], [-2.33, 9.16, 39.55], [0.33, 8.61, 37.54], [-2.33, 9.14, 36.65], [-5.78, 5.03, 34.51], [1.23, 6.64, 32.26], [-0.73, 8.29, 31.17], [3.92, 5.5, 53.81], [1.26, 6.04, 53.24], [-2.18, 1.91, 50.91], [3.92, 5.54, 48.7], [1.26, 6.07, 47.8], [3.92, 5.52, 45.79], [1.26, 6.05, 44.89], [-2.18, 1.93, 42.67], [3.92, 5.54, 40.45], [1.26, 6.07, 39.55], [3.92, 5.52, 37.54], [1.26, 6.05, 36.65], [-2.1, 2.0, 34.51], [-2.58, 10.59, 31.82], [1.65, 4.3, 30.71], [-0.46, 3.95, 53.81], [-3.12, 4.49, 53.24], [-1.4, 6.55, 50.91], [-0.46, 3.99, 48.7], [-3.12, 4.52, 47.8], [-0.46, 3.97, 45.79], [-3.12, 4.5, 44.89], [-1.39, 6.57, 42.67], [-0.46, 3.99, 40.45], [-3.12, 4.52, 39.55], [-0.46, 3.97, 37.54], [-3.12, 4.5, 36.65], [-1.45, 6.54, 34.41], [-1.17, 3.86, 31.82], [-4.93, 4.85, 30.25], [-4.05, 7.04, 53.81], [0.48, 1.4, 53.24], [2.2, 3.46, 50.91], [-4.05, 7.08, 48.7], [0.48, 1.43, 47.8], [-4.05, 7.07, 45.79], [0.48, 1.41, 44.89], [2.2, 3.48, 42.67], [-4.05, 7.08, 40.45], [0.48, 1.43, 39.55], [-4.05, 7.07, 37.54], [0.48, 1.41, 36.65], [2.18, 3.61, 34.25], [-4.23, 6.84, 32.31], [0.39, 1.32, 31.09]], "largest_force_eV_per_A": 0.074}, "notes_on_the_results": {"warnings": ["The slab of In₄Sn₃O₁₂ carries a field, by which its levels are put 0.13 eV lower at the interface than in its middle. The values are less sure for that.", "In r²SCAN's narrower gaps the two crystals' bands overlap, so charge that passes between them may make the offsets too small.", "The joined cell has rearranged, moving an atom of Sb in BaMg₂Sb₂ by 2.2 Å, and another search could end elsewhere."]}, "run_times": ["structure search with the learned potential PET-MAD and D3 (212 atoms): 658 s on 16 vCPUs (Intel Xeon).", "r²SCAN+rVV10 potentials and edges of a bulk crystal in our DFT code, 2 runs (5 to 38 atoms): 6 to 14 s each on 16 vCPUs (AMD EPYC).", "HSE06 band edges of a bulk crystal in our DFT code (38 atoms): 17 s on 60 vCPUs (AMD EPYC).", "HSE06 band edges of a bulk crystal in our DFT code (5 atoms): 8 s on 16 vCPUs (AMD EPYC).", "r²SCAN+rVV10 relaxation of a slab in our DFT code, 7 runs (60 to 212 atoms): 59 to 2,324 s each on 16 vCPUs (AMD EPYC, Intel Xeon).", "r²SCAN+rVV10 single point of a slab in our DFT code, 7 runs (60 to 212 atoms): 66 to 915 s each on 16 vCPUs (AMD EPYC, Intel Xeon)."]}